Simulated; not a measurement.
{"series": "Single impacts of an atom at 25 eV on bare MgO(100), along the normal, aimed at a point 0.1 Å from the highest Mg atom", "what_changes": "the projectile", "about": "These values are gathered from the members' own records, and the series may have further members that aren't given here. A pair of members is compared in the methods that have both. The methods disagree on it if two put it in opposite orders, each by more than any stated margin, and it's otherwise too close to tell if one is within that margin. Signs are counted likewise. A percentage is null where the mean size is within the margin. Agreement between methods doesn't show that they're right.", "quantities": [{"quantity": "the share of its energy that the projectile takes away, in %", "methods_and_checks": ["Each value is from one trajectory of a neutral atom into a slab at rest, by Born–Oppenheimer dynamics in VASP in the functional that is named. It hasn't been checked against measurements. The periodic cells are small, which can change what leaves and the damage. Such cells were tested against much larger ones with Ar, on a learned potential. Where either cell lost an atom off its top, both lost as many in about 70%. The counts of broken bonds differed by 28% of their mean. Bonds are judged by distance."], "members": [{"member": "H", "note": "In r²SCAN: The H is reflected, and keeps 21.62 eV (86.5% of its energy). Nothing else leaves within 84 fs. No bond is left broken or new. Its own record lists a doubt.", "r²SCAN": 86.5}, {"member": "Ar", "note": "In r²SCAN: The Ar is reflected, and keeps 3.67 eV (14.7% of its energy). Nothing else leaves within 217 fs. No bond is left broken or new. Its own record lists a doubt.", "r²SCAN": 14.7}]}, {"quantity": "the projectile's greatest depth beneath the host's highest atom, in Å", "methods_and_checks": ["Each value is from one trajectory of a neutral atom into a slab at rest, by Born–Oppenheimer dynamics in VASP in the functional that is named. It hasn't been checked against measurements."], "members": [{"member": "H", "note": "Its own record lists a doubt.", "r²SCAN": -0.61}, {"member": "Ar", "note": "Its own record lists a doubt.", "r²SCAN": -0.96}]}, {"quantity": "the greatest kinetic energy of any of the slab's atoms, in eV", "methods_and_checks": ["Each value is from one trajectory of a neutral atom into a slab at rest, by Born–Oppenheimer dynamics in VASP in the functional that is named. It hasn't been checked against measurements."], "members": [{"member": "H", "note": "Its own record lists a doubt.", "r²SCAN": 3.41}, {"member": "Ar", "note": "Its own record lists a doubt.", "r²SCAN": 13.0}]}, {"quantity": "the potential energy at the step with the greatest force on the projectile, in eV", "methods_and_checks": ["Single points in VASP on structures from one r²SCAN trajectory for each member, counted from the slab at rest and the projectile far away. All the methods share those structures, and what an impact leaves is partly chance, so their agreement doesn't make a jump between members a trend. No such energy has been checked against a measurement."], "members": [{"member": "H", "note": "Its own record lists a doubt.", "r²SCAN": 23.61, "r²SCAN+rVV10": 23.57, "PBEsol": 23.29, "RPBE": 23.77}, {"member": "Ar", "note": "Its own record lists a doubt.", "r²SCAN": 11.26, "r²SCAN+rVV10": 11.1, "PBEsol": 10.79, "RPBE": 11.89, "HSE06": 11.21}], "agreement": {"margin": 0.2, "all methods": {"on_each_member's_sign": {"agree": 2, "disagree": 0}, "on_each_pair's_order": {"agree": 1, "disagree": 0}}, "r²SCAN+rVV10 against r²SCAN": {"on_each_member's_sign": {"agree": 2, "disagree": 0}, "on_each_pair's_order": {"agree": 1, "disagree": 0}, "mean_difference": -0.1, "mean_absolute_difference_as_percent_of_the_mean_size": 0.6, "mean_absolute_difference_in_changes_between_members_as_percent_of_their_mean_size": 1.0}, "PBEsol against r²SCAN": {"on_each_member's_sign": {"agree": 2, "disagree": 0}, "on_each_pair's_order": {"agree": 1, "disagree": 0}, "mean_difference": -0.395, "mean_absolute_difference_as_percent_of_the_mean_size": 2.3, "mean_absolute_difference_in_changes_between_members_as_percent_of_their_mean_size": 1.2}, "RPBE against r²SCAN": {"on_each_member's_sign": {"agree": 2, "disagree": 0}, "on_each_pair's_order": {"agree": 1, "disagree": 0}, "mean_difference": 0.395, "mean_absolute_difference_as_percent_of_the_mean_size": 2.3, "mean_absolute_difference_in_changes_between_members_as_percent_of_their_mean_size": 3.8}}}]}